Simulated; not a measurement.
{"series": "added HBr (1 for each (1×1) cell), on bare (001) faces of the class: oxide", "what_changes": "the material, and with it the slab's cell and thickness", "about": "These values are gathered from the members' own records, and the series may have further members that aren't given here. A pair of members is compared in the methods that have both. The methods disagree on it if two put it in opposite orders, each by more than any stated margin, and it's otherwise too close to tell if one is within that margin. Signs are counted likewise. A percentage is null where the mean size is within the margin. Agreement between methods doesn't show that they're right.", "quantities": [{"quantity": "the mean energy of HBr(g) → HBr(surface, split or whole), in eV", "methods_and_checks": [{"for": ["a rearranged form of bare anatase TiO₂(001), at 7.0 per nm²"], "about": "r²SCAN+rVV10, on the lowest structures that a search on learned potentials and DFT's relaxations found. A mean or a change counts from the starting surface. RPBE, rev-vdW-DF2 and HSE06 are single points on the r²SCAN+rVV10 structures and lattice, and of those only rev-vdW-DF2 has dispersion. The cell keeps the untreated lattice, so a modified layer can be strained. Energies have no zero-point, thermal or spin–orbit terms, and none is a barrier. These values haven't been checked against measurements. The starting surface is a rearranged form, which a search with nothing added found below the surface as it was first made."}, {"for": ["bare monoclinic WO₃(001), at 1.8 per nm²"], "about": "r²SCAN+rVV10, on the lowest structures that a search on learned potentials and DFT's relaxations found. A mean or a change counts from the starting surface. RPBE, rev-vdW-DF2 and HSE06 are single points on the r²SCAN+rVV10 structures and lattice, and of those only rev-vdW-DF2 has dispersion. The cell keeps the untreated lattice, so a modified layer can be strained. Energies have no zero-point, thermal or spin–orbit terms, and none is a barrier. These values haven't been checked against measurements."}], "members": [{"member": "a rearranged form of bare anatase TiO₂(001), at 7.0 per nm²", "note": "Back bonds broken in the cell: 4. Added atoms that lie beneath a neighbour, other than H on N, O or a halogen: 0. Atoms other than H, N, O, S and halogens that lie over 1.2 Å from the starting places that they best match: 2 Ti (up to 2.8 Å; 1 lifted by over 1.5 Å, and at most 1.6). Still whole: 0 of the 9 HBr. New bonds among the surface's own atoms: 3 Ti–O. Formed, and still on the surface: 2 H₂O (2 bonded to an atom of the surface).", "r²SCAN+rVV10": -1.2, "RPBE": -0.34, "rev-vdW-DF2": -1.0, "HSE06": -0.8}, {"member": "bare monoclinic WO₃(001), at 1.8 per nm²", "note": "The added atoms lie on the surface, and break none of its back bonds. Still whole: 0 of the 2 HBr. Formed, and still on the surface: 1 H₂O (1 bonded to an atom of the surface).", "r²SCAN+rVV10": -0.98, "RPBE": 0.02, "rev-vdW-DF2": -0.8, "HSE06": -0.47}], "agreement": {"margin": 0.03, "all methods": {"on_each_member's_sign": {"agree": 1, "disagree": 0, "too_close_to_tell": 1}, "on_each_pair's_order": {"agree": 1, "disagree": 0}}, "RPBE against r²SCAN+rVV10": {"on_each_member's_sign": {"agree": 1, "disagree": 0, "too_close_to_tell": 1}, "on_each_pair's_order": {"agree": 1, "disagree": 0}, "mean_difference": 0.93, "mean_absolute_difference_as_percent_of_the_mean_size": 85.3, "mean_absolute_difference_in_changes_between_members_as_percent_of_their_mean_size": 63.6}, "rev-vdW-DF2 against r²SCAN+rVV10": {"on_each_member's_sign": {"agree": 2, "disagree": 0}, "on_each_pair's_order": {"agree": 1, "disagree": 0}, "mean_difference": 0.19, "mean_absolute_difference_as_percent_of_the_mean_size": 17.4, "mean_absolute_difference_in_changes_between_members_as_percent_of_their_mean_size": 9.1}, "HSE06 against r²SCAN+rVV10": {"on_each_member's_sign": {"agree": 2, "disagree": 0}, "on_each_pair's_order": {"agree": 1, "disagree": 0}, "mean_difference": 0.455, "mean_absolute_difference_as_percent_of_the_mean_size": 41.7, "mean_absolute_difference_in_changes_between_members_as_percent_of_their_mean_size": 50.0}}}, {"quantity": "the rise of the vacuum level over the slab's inside, in eV", "methods_and_checks": [{"for": ["a rearranged form of bare anatase TiO₂(001), at 7.0 per nm²"], "about": "r²SCAN+rVV10, on the lowest structures that a search on learned potentials and DFT's relaxations found. A mean or a change counts from the starting surface. RPBE, rev-vdW-DF2 and HSE06 are single points on the r²SCAN+rVV10 structures and lattice, and of those only rev-vdW-DF2 has dispersion. The cell keeps the untreated lattice, so a modified layer can be strained. Energies have no zero-point, thermal or spin–orbit terms, and none is a barrier. These values haven't been checked against measurements. The starting surface is a rearranged form, which a search with nothing added found below the surface as it was first made. A rebuilt layer's shift of levels depends on the structure that its search ended in, which all the methods share. In 76 such layers a second search moved it by a mean 22% (0.24 eV) in r²SCAN+rVV10, and by up to 2 eV, with a change of sign. It moved 78 plain overlayers' shifts by a mean 4%, and seven of those by 0.05 to 0.5 eV."}, {"for": ["bare monoclinic WO₃(001), at 1.8 per nm²"], "about": "r²SCAN+rVV10, on the lowest structures that a search on learned potentials and DFT's relaxations found. A mean or a change counts from the starting surface. RPBE, rev-vdW-DF2 and HSE06 are single points on the r²SCAN+rVV10 structures and lattice, and of those only rev-vdW-DF2 has dispersion. The cell keeps the untreated lattice, so a modified layer can be strained. Energies have no zero-point, thermal or spin–orbit terms, and none is a barrier. These values haven't been checked against measurements."}], "members": [{"member": "a rearranged form of bare anatase TiO₂(001), at 7.0 per nm²", "r²SCAN+rVV10": 1.17, "RPBE": 1.13, "rev-vdW-DF2": 0.99, "HSE06": 1.24}, {"member": "bare monoclinic WO₃(001), at 1.8 per nm²", "r²SCAN+rVV10": -0.01, "RPBE": -0.02, "rev-vdW-DF2": -0.09, "HSE06": -0.01}], "agreement": {"margin": 0.03, "all methods": {"on_each_member's_sign": {"agree": 1, "disagree": 0, "too_close_to_tell": 1}, "on_each_pair's_order": {"agree": 1, "disagree": 0}}, "RPBE against r²SCAN+rVV10": {"on_each_member's_sign": {"agree": 1, "disagree": 0, "too_close_to_tell": 1}, "on_each_pair's_order": {"agree": 1, "disagree": 0}, "mean_difference": -0.025, "mean_absolute_difference_as_percent_of_the_mean_size": 4.2, "mean_absolute_difference_in_changes_between_members_as_percent_of_their_mean_size": 2.5}, "rev-vdW-DF2 against r²SCAN+rVV10": {"on_each_member's_sign": {"agree": 1, "disagree": 0, "too_close_to_tell": 1}, "on_each_pair's_order": {"agree": 1, "disagree": 0}, "mean_difference": -0.13, "mean_absolute_difference_as_percent_of_the_mean_size": 22.0, "mean_absolute_difference_in_changes_between_members_as_percent_of_their_mean_size": 8.5}, "HSE06 against r²SCAN+rVV10": {"on_each_member's_sign": {"agree": 1, "disagree": 0, "too_close_to_tell": 1}, "on_each_pair's_order": {"agree": 1, "disagree": 0}, "mean_difference": 0.035, "mean_absolute_difference_as_percent_of_the_mean_size": 5.9, "mean_absolute_difference_in_changes_between_members_as_percent_of_their_mean_size": 5.9}}}]}